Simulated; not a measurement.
{"material": "amorphous Si₈₃La₁₇ oxynitride with 20% N", "family": "silicate, aluminate and oxynitride glasses", "design": {"Al": 0, "Mg": 0, "Sr": 0, "La": 17, "Y": 0, "Sc": 0, "Ta": 0, "Ti": 0, "nitrogen": 20}, "nominal_atomic_percent": {"Si": 30.28, "La": 6.2, "O": 50.81, "N": 12.7}, "method": "One small cell of this glass, which a learned potential quenched from the melt. r²SCAN in the DFT code relaxed the atoms without spin, in a cell whose volume the potential had set, and HSE06 was run on the result. A gap lies between a cell's highest filled and lowest empty levels at Γ, so tail and defect states count. The formation energy is from the elements' crystals and O₂ and N₂ molecules, with no correction. The quench is many orders of magnitude faster than any real melt's, and the glass has no hydrogen or pores, so a deposited film may be denser or lighter. This composition may crystallise, unmix or lose nitrogen when it is really melted.", "check_against_measurements": "None of these values has been checked against measurements.", "atoms_in_the_cell": {"La": 5, "N": 9, "O": 40, "Si": 23}, "shows_crystalline_order": false, "formation_energy_ev_per_atom": -2.679, "r2scan_gap_ev": 3.436, "hse06_gap_ev": 4.643, "relaxation": {"converged": true, "steps": 8, "energy_change_ev": -0.111, "largest_force_left_ev_per_angstrom": 0.032}, "structure_from_the_learned_potential": {"cubic_cell_side_angstrom": 10.279, "positions_angstrom": {"La": [[6.552, 2.498, 0.941], [8.921, 1.637, 3.363], [2.267, 2.617, 2.311], [2.307, 6.707, 10.207], [6.918, 5.248, 3.761]], "N": [[1.754, 8.173, 2.333], [0.803, 5.388, 1.657], [0.356, 4.674, 6.218], [8.8, 1.18, 0.526], [9.389, 1.984, 8.087], [6.915, 7.728, 3.508], [2.116, 6.399, 3.988], [0.414, 10.017, 6.861], [8.504, 3.828, 2.221]], "O": [[2.519, 3.797, 4.704], [4.37, 3.476, 0.512], [2.879, 5.689, 6.415], [4.099, 5.73, 9.41], [0.04, 3.372, 0.203], [3.931, 1.676, 3.34], [0.759, 0.688, 2.463], [6.682, 1.917, 7.819], [9.128, 9.085, 4.711], [8.517, 4.881, 7.957], [5.315, 0.754, 0.374], [8.737, 5.585, 0.161], [8.236, 3.267, 5.979], [4.573, 3.393, 8.061], [8.555, 9.414, 2.207], [8.293, 0.761, 5.994], [5.817, 10.2, 4.076], [0.874, 7.423, 6.568], [7.076, 6.878, 8.799], [8.177, 5.79, 5.473], [4.233, 8.103, 4.038], [3.893, 8.972, 9.708], [9.591, 7.073, 3.161], [7.927, 9.053, 9.836], [5.799, 8.965, 7.972], [6.458, 4.458, 9.595], [2.801, 0.098, 1.213], [1.253, 5.842, 8.556], [3.002, 8.833, 7.342], [4.687, 5.249, 4.366], [5.026, 8.888, 1.816], [0.406, 2.623, 4.293], [1.06, 1.275, 9.255], [5.126, 1.966, 5.733], [6.482, 2.347, 3.426], [8.282, 8.696, 7.254], [0.22, 9.256, 0.49], [2.026, 9.1, 4.895], [1.547, 2.227, 6.681], [4.237, 0.772, 7.911]], "Si": [[2.646, 8.025, 3.842], [3.167, 5.316, 4.839], [5.579, 8.734, 3.363], [8.915, 9.782, 0.626], [1.623, 8.856, 6.452], [0.645, 1.268, 7.648], [8.093, 2.02, 7.028], [4.266, 9.458, 8.173], [1.162, 3.321, 5.517], [5.292, 1.488, 4.162], [9.107, 9.623, 6.242], [4.765, 4.291, 9.441], [9.871, 1.978, 9.758], [4.309, 9.876, 0.76], [7.258, 8.433, 8.479], [0.854, 6.615, 2.801], [1.342, 5.898, 6.966], [8.491, 8.268, 3.427], [1.337, 9.709, 1.649], [7.712, 5.472, 9.203], [8.921, 4.739, 6.399], [9.611, 4.577, 1.177], [5.1, 2.027, 7.352]]}}, "structure_relaxed_by_dft": {"cubic_cell_side_angstrom": 10.279, "positions_angstrom": {"La": [[6.525, 2.525, 0.972], [8.904, 1.659, 3.342], [2.26, 2.605, 2.327], [2.315, 6.686, 10.195], [6.936, 5.224, 3.819]], "N": [[1.725, 8.198, 2.369], [0.8, 5.395, 1.661], [0.364, 4.672, 6.218], [8.792, 1.178, 0.515], [9.389, 1.977, 8.084], [6.913, 7.722, 3.487], [2.11, 6.405, 3.995], [0.415, 10.015, 6.869], [8.515, 3.829, 2.271]], "O": [[2.504, 3.796, 4.696], [4.361, 3.518, 0.488], [2.885, 5.665, 6.42], [4.107, 5.749, 9.337], [0.018, 3.381, 0.194], [3.945, 1.681, 3.311], [0.757, 0.72, 2.434], [6.689, 1.93, 7.786], [9.125, 9.088, 4.701], [8.544, 4.83, 7.99], [5.309, 0.744, 0.429], [8.709, 5.561, 0.194], [8.241, 3.283, 5.961], [4.571, 3.388, 8.04], [8.558, 9.415, 2.193], [8.309, 0.775, 5.98], [5.813, 10.207, 4.038], [0.91, 7.425, 6.563], [7.087, 6.859, 8.771], [8.203, 5.832, 5.537], [4.234, 8.098, 4.066], [3.899, 8.974, 9.714], [9.574, 7.068, 3.157], [7.933, 9.045, 9.821], [5.811, 8.965, 7.979], [6.453, 4.453, 9.584], [2.787, 0.082, 1.203], [1.224, 5.85, 8.557], [3.016, 8.862, 7.354], [4.659, 5.219, 4.32], [4.984, 8.855, 1.827], [0.418, 2.574, 4.317], [1.056, 1.276, 9.256], [5.101, 1.963, 5.716], [6.475, 2.373, 3.446], [8.281, 8.7, 7.238], [0.225, 9.253, 0.478], [2.055, 9.11, 4.915], [1.553, 2.231, 6.706], [4.267, 0.773, 7.916]], "Si": [[2.645, 8.029, 3.851], [3.166, 5.308, 4.839], [5.57, 8.719, 3.365], [8.916, 9.78, 0.612], [1.642, 8.864, 6.457], [0.638, 1.273, 7.653], [8.104, 2.033, 7.015], [4.282, 9.461, 8.193], [1.164, 3.308, 5.525], [5.297, 1.491, 4.152], [9.108, 9.631, 6.224], [4.756, 4.307, 9.405], [9.871, 1.977, 9.769], [4.302, 9.865, 0.776], [7.271, 8.422, 8.47], [0.847, 6.627, 2.806], [1.355, 5.894, 6.969], [8.487, 8.269, 3.41], [1.323, 9.713, 1.644], [7.719, 5.455, 9.212], [8.928, 4.743, 6.418], [9.609, 4.563, 1.198], [5.109, 2.031, 7.336]]}}, "run_times": ["a learned potential's quench at 7 K/ps in LAMMPS, 4 melts to a run, 4 runs (400 to 403 atoms): 3,292 to 4,931 s each on 4 vCPUs (AMD EPYC, Intel Xeon).", "a learned potential's quench of 6 small cells in LAMMPS (82 atoms): 225 s on 4 vCPUs (AMD EPYC).", "r²SCAN relaxation, 6 runs (77 to 82 atoms): 25 to 45 s each on 16 vCPUs (AMD EPYC, Intel Xeon).", "r²SCAN single point, 6 runs (77 to 82 atoms): 5 to 6 s each on 16 vCPUs (AMD EPYC).", "HSE06 single point, 6 runs (77 to 82 atoms): 11 to 46 s each on 16 vCPUs (AMD EPYC, Intel Xeon)."]}